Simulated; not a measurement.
{"series": "Pairs of a vacancy of O with a defect on a site of O in θ-Al2O3, at the charge +1", "what_changes": "the partner", "about": "These values are gathered from the members' own records, and the series may have further members that aren't given here. A pair of members is compared in the methods that have both. The methods disagree on it if two put it in opposite orders, each by more than any stated margin, and it's otherwise too close to tell if one is within that margin. Signs are counted likewise. A percentage is null where the mean size is within the margin. Agreement between methods doesn't show that they're right.", "quantities": [{"quantity": "the relaxation volume with the Fermi level tied to the conduction band's edge, in Å³", "methods_and_checks": ["Plane-wave PAW DFT, from supercells' stresses, with each method on its own lattice. Against measurements, and as a share of their mean size, HSE06 missed the volumes of 12 dopants in Si, Ge, GaAs and diamond by 20% on average, the pressure shifts of 16 levels in Si, Ge, GaAs and InP by 19%, and the traceless dipoles of 6 defects in Si and diamond by 26%, with every clear sign right. Most of those levels' shifts are largely the band's own. No other host was checked, and so no oxide or nitride."], "members": [{"member": "F on a site of O", "HSE06": 6.7, "DD-r²SCAN": 6.5, "r²SCAN": 6.4}, {"member": "N on a site of O", "HSE06": 10.6, "DD-r²SCAN": 10.5, "r²SCAN": 10.5}], "agreement": {"margin": 0.7, "all methods": {"on_each_member's_sign": {"agree": 2, "disagree": 0}, "on_each_pair's_order": {"agree": 1, "disagree": 0}}, "DD-r²SCAN against HSE06": {"on_each_member's_sign": {"agree": 2, "disagree": 0}, "on_each_pair's_order": {"agree": 1, "disagree": 0}, "mean_difference": -0.15, "mean_absolute_difference_as_percent_of_the_mean_size": 1.7, "mean_absolute_difference_in_changes_between_members_as_percent_of_their_mean_size": 2.6}, "r²SCAN against HSE06": {"on_each_member's_sign": {"agree": 2, "disagree": 0}, "on_each_pair's_order": {"agree": 1, "disagree": 0}, "mean_difference": -0.2, "mean_absolute_difference_as_percent_of_the_mean_size": 2.3, "mean_absolute_difference_in_changes_between_members_as_percent_of_their_mean_size": 5.1}}}]}